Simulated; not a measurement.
{"formula": "Sc2PdSi", "space_group": "Amm2", "property": "plasma frequency and Fermi velocity", "method": {"name": "r²SCAN", "program": "The DFT code and BoltzTraP2 26.3.1", "known_error": "In our tests on 28 metals, its plasma frequencies missed the measured ones by 13% in the median and were mostly too high, most of all in the magnets Fe and FeSn, at 1.7 and 2.6 times the measured."}, "notes": ["BoltzTraP2 interpolated the bands from 478 irreducible k-points. The sums over the Fermi surface are at 300 K, without spin–orbit coupling. The plasma frequency is Drude's, unscreened. All electrons are taken to have one mean free path λ, which isn't calculated. Correlations that make electrons heavier are left out."], "structure": {"cell": {"a": 4.165, "b": 3.513, "c": 10.189}, "sites": [["Sc", "2a", 0, 0, 0], ["Sc", "2b", 0.5, 0, 0.288], ["Pd", "2a", 0, 0, 0.7201], ["Si", "2b", 0.5, 0, 0.5646]], "relaxed_in": "r²SCAN", "starting_structure": "a guess, made by putting other elements into a known structure and scaling its cell"}, "values": {"plasma_frequency_eV": 3.4, "rms_fermi_velocity_1e5_m_per_s": 4.16, "resistivity_times_mean_free_path_1e-16_ohm_m2": 19.1, "lowest_plasma_frequency_eV": 1.73, "highest_plasma_frequency_eV": 5.22, "resistivity_times_mean_free_path_along_best_axis_1e-16_ohm_m2": 8.89, "resistivity_times_mean_free_path_along_worst_axis_1e-16_ohm_m2": 52.0}, "ground_state": {"method": "r²SCAN", "program": "dft", "energy_above_hull_meV_per_atom": 42, "magnetic_order": "none"}, "notes_on_the_results": {"notes": ["The plasma frequency is 5.22 eV along b, 2.10 along a and 1.73 along c, with a root mean square of 3.40. On their own k-mesh, these sums have 0.48 states per eV and atom at the Fermi level.", "The resistivity times λ is 8.89 × 10⁻¹⁶ Ω m² along b, 39.2 along a and 52.0 along c, with a harmonic mean of 19.1."]}, "run_times": {"this_property": ["r²SCAN single point with band energies, 3 runs (4 atoms, 576 k-points): from 12 s (bands at 478 k-points) to 22 s (bands at 320 k-points) on 4 vCPUs (AMD EPYC), summing to 48 s.", "BoltzTraP2, band interpolation and Boltzmann transport, 2 runs (4 atoms, 4 bands): 2 s (192 irreducible k-points) and 3 s (478 irreducible k-points) on 4 vCPUs (AMD EPYC).", "Together these used 3.5 vCPU-minutes."]}}